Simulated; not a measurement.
{"formula": "Y2InSbO7", "space_group": "Imma", "property": "elastic stiffness", "method": {"name": "r²SCAN, from the stresses under strains of about 1% with the atoms relaxed, at 0 K", "program": "dft", "known_error": "In our tests of r²SCAN on semiconductors and insulators without moments, the bulk modulus was typically 6% from the measured one (167 crystals), and the shear modulus 4%, mostly too high (57)."}, "notes": ["The constants are the independent ones, in Voigt's notation, with x along a and y in the plane of a and b.", "The first three moduli are a polycrystal's, as Hill's means of Reuss's and Voigt's bounds, and they give the sound speeds and the Debye temperature. The hydrostatic bulk modulus is a single crystal's, in the limit of zero pressure. The minimum conductivity is Cahill's estimate of what vibrations alone would carry in the same solid fully disordered, at high temperature, and isn't the crystal's.", "An elastically stable crystal can still have unstable vibrations.", "The values leave out spin–orbit coupling.", "The remaining notes are on the crystal's structure and ground state.", "The gap in r²SCAN is typically 20 to 30% too narrow, by our tests."], "structure": {"cell": {"a": 7.28, "b": 7.468, "c": 10.408}, "sites": [["Y", "4a", 0, 0, 0], ["Y", "4c", 0.25, 0.25, 0.25], ["In", "4d", 0.25, 0.25, 0.75], ["Sb", "4b", 0, 0, 0.5], ["O", "4e", 0, 0.25, 0.1298], ["O", "4e", 0, 0.25, 0.4342], ["O", "4e", 0, 0.25, 0.8564], ["O", "16j", 0.2011, 0.0229, 0.6252]], "relaxed_in": "r²SCAN", "starting_structure": "a guess, made by putting other elements into another crystal's structure, and relaxing or resizing it with learned potentials"}, "values": {"bulk_modulus_GPa": 178, "shear_modulus_GPa": 94.8, "young_modulus_GPa": 242, "poisson_ratio": 0.27, "elastically_stable": true, "elastic_constants_GPa": {"C11": 281, "C12": 123, "C13": 99.9, "C22": 331, "C23": 120, "C33": 309, "C44": 97.9, "C55": 80.8, "C66": 105}, "density_g_per_cm3": 6.18, "hydrostatic_bulk_modulus_GPa": 177, "bulk_modulus_bounds_GPa": [177, 179], "shear_modulus_bounds_GPa": [94.3, 95.3], "universal_anisotropy_index": 0.06, "bulk_over_shear_modulus": 1.88, "young_moduli_along_x_y_z_GPa": [224, 256, 252], "linear_compressibilities_along_x_y_z_per_TPa": [2.21, 1.5, 1.94], "longitudinal_sound_speed_km_per_s": 7.02, "transverse_sound_speed_km_per_s": 3.92, "mean_sound_speed_km_per_s": 4.36, "debye_temperature_K": 554, "minimum_lattice_thermal_conductivity_W_per_m_K": 1.5}, "ground_state": {"method": "r²SCAN", "program": "dft", "energy_above_hull_meV_per_atom": 0, "magnetic_order": "none"}, "run_times": {"this_property": ["r²SCAN relaxation in a fixed cell for the elastic constants, 7 runs (22 atoms, 4×4×4 k-mesh): from 8 s (3 steps) to 18 s (4 steps) on 16 vCPUs (AMD EPYC), summing to 88 s."]}}